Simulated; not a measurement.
{"formula": "Sr4SnTe5", "space_group": "I4", "property": "effective masses", "method": {"name": "r²SCAN+rVV10 without spin–orbit coupling or phonons, as the bare bands' conductivity masses, averaged over each edge's carriers at 300 K", "program": "The DFT code and BoltzTraP2 26.3.1", "known_error": "In our tests against HSE06 with spin–orbit coupling, r²SCAN's mean masses were 8% off for the electrons of 12 semiconductors and 13% off for the holes of nine, which were mostly too light."}, "notes": ["A carrier's mass is the harmonic mean over directions.", "The distance to the next band is the least at one k-point, among the states within 0.1 eV of the edge.", "Spin–orbit coupling on its heavy atoms can change the masses markedly.", "Coordinates of k are in the reciprocal axes of the conventional cell.", "The remaining notes are on the crystal's structure and ground state.", "The gap in r²SCAN+rVV10 is typically 20 to 30% too narrow, by our tests."], "structure": {"cell": {"a": 10.467, "c": 6.631}, "sites": [["Sr", "8c", 0.0996, 0.3, 0], ["Sn", "2a", 0, 0, 0.4781], ["Te", "2a", 0, 0, 0.0229], ["Te", "8c", 0.0982, 0.2948, 0.4993]], "relaxed_in": "r²SCAN+rVV10", "starting_structure": "a guess, made by putting other elements into a known structure and scaling its cell"}, "values": {"electron_mass_mₑ": 0.25, "electron_masses_by_direction_mₑ": {"in the ab plane": 20, "along c": 0.085}, "electron_density_of_states_mass_mₑ": 3.0, "effective_density_of_conduction_states_at_300_K_per_cm3": 1.3e+20, "conduction_bottom_at": "near k = (0.08, 0.05, 0.51)", "distance_to_the_next_conduction_band_eV": 0.53, "hole_mass_mₑ": 0.54, "hole_masses_by_direction_mₑ": {"in the ab plane": 5.5, "along c": 0.19}, "hole_density_of_states_mass_mₑ": 2.4, "effective_density_of_valence_states_at_300_K_per_cm3": 9.5e+19, "valence_top_at": "zone-boundary point k = (0.5, 0.5, 0.5)", "distance_to_the_next_valence_band_eV": 0.8}, "ground_state": {"method": "r²SCAN+rVV10", "program": "dft", "energy_above_hull_meV_per_atom": 23, "magnetic_order": "none"}, "run_times": {"this_property": ["r²SCAN+rVV10 single point with band energies, 2 runs (10 atoms, 32 k-points): 8 s (bands at 1 k-point) and 20 s (bands at 28 k-points) on 4 vCPUs (AMD EPYC).", "r²SCAN+rVV10 single point with band energies, 5 runs (10 atoms, 32 k-points): from 18 s (bands at 257 k-points) to 46 s (bands at 320 k-points) on 16 vCPUs (AMD EPYC), summing to 2.6 min.", "BoltzTraP2, band interpolation and Boltzmann transport (10 atoms, 4 bands, 701 irreducible k-points): 13 s on 4 vCPUs (Intel Xeon).", "Together these used 45 vCPU-minutes."]}}